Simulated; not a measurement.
{"formula": "RaZr(AsO4)2", "space_group": "C2/m", "property": "effective masses", "method": {"name": "r²SCAN without spin–orbit coupling or phonons, as the bare bands' conductivity masses, averaged over each edge's carriers at 300 K", "program": "The DFT code and BoltzTraP2 26.3.1"}, "notes": ["A carrier's mass is the harmonic mean over directions.", "The distance to the next band is the least at one k-point, among the states within 0.1 eV of the edge.", "Coordinates of k are in the reciprocal axes of the conventional cell.", "The remaining notes are on the crystal's structure and ground state.", "Nearly all the compounds of Ra from which the hull is built are copies of like elements' compounds, so a missing competing phase is likelier than usual.", "The gap in r²SCAN is typically 20 to 30% too narrow, by our tests."], "caution": "Some of these results are doubtful; see the notes after them.", "values": {"electron_mass_mₑ": 1.2, "electron_masses_by_direction_mₑ": {"along b": 0.63, "along a": 1.1, "normal to the ab plane": 50}, "electron_density_of_states_mass_mₑ": 2.1, "effective_density_of_conduction_states_at_300_K_per_cm3": 7.5e+19, "conduction_bottom_at": "zone-boundary point k = (1, 0, −0.5)", "distance_to_the_next_conduction_band_eV": 0.76, "hole_mass_mₑ": 3.7, "hole_masses_by_direction_mₑ": {"along b": 2.2, "at 17° from [10−1]": 3.0, "at 13° from [101]": 37}, "hole_density_of_states_mass_mₑ": 7.0, "effective_density_of_valence_states_at_300_K_per_cm3": 4.6e+20, "valence_top_at": "zone-boundary point k = (1, 0, 0)", "distance_to_the_next_valence_band_eV": 0.04}, "structure": {"cell": {"a": 8.748, "b": 5.59, "c": 8.175, "beta": 93.78}, "sites": [["Ra", "2a", 0, 0, 0], ["Zr", "2c", 0, 0, 0.5], ["As", "4i", 0.3681, 0, 0.7136], ["O", "4i", 0.2295, 0, 0.5615], ["O", "4i", 0.3112, 0, 0.9033], ["O", "8j", 0.0223, 0.2536, 0.3126]], "relaxed_in": "r²SCAN", "starting_structure": "a guess, made by putting other elements into another crystal's structure, with its cell estimated from like compounds, by learned potentials and a fit to DFT's volumes"}, "ground_state": {"method": "r²SCAN", "program": "dft", "energy_above_hull_meV_per_atom": 0, "magnetic_order": "none"}, "notes_on_the_results": {"on_the_method": {"known_error": "We have no test on bands as narrow as its holes', whose masses depend strongly on the functional, and whose real carriers often hop as small polarons, while in our tests the electrons' masses of 12 semiconductors were 8% off HSE06's."}}, "run_times": {"this_property": ["r²SCAN single point with band energies (12 atoms, 48 k-points, bands at 82 k-points): 35 s on 4 vCPUs (Intel Xeon).", "r²SCAN single point with band energies, 4 runs (12 atoms, 48 k-points): from 15 s (bands at 282 k-points) to 30 s (bands at 320 k-points) on 16 vCPUs, summing to 89 s.", "BoltzTraP2, band interpolation and Boltzmann transport (12 atoms, 6 bands, 585 irreducible k-points): 7 s on 4 vCPUs (Intel Xeon).", "Together these used 27 vCPU-minutes."]}}